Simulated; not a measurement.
{"series": "Ru clusters on monolayer h-BN", "what_changes": "the number of atoms", "about": "These values are gathered from the members' own records, and the series may have further members that aren't given here. A pair of members is compared in the methods that have both. The methods disagree on it if two put it in opposite orders, each by more than any stated margin, and it's otherwise too close to tell if one is within that margin. Signs are counted likewise. A percentage is null where the mean size is within the margin. Agreement between methods doesn't show that they're right.", "quantities": [{"quantity": "heaped less flat, for the whole cluster (positive if flat is lower), in eV", "methods_and_checks": ["Slab DFT in our DFT code, on the lowest flat and heaped clusters that a search with learned potentials and DFT found. Each semilocal method relaxed those, and any hybrid's or VASP's values are single points. A positive binding is a gain. One that breaks or much stretches a bond of the slab counts as reacted, and is used only where no other was found, or where most clusters react. A cluster is heaped if an atom sits on top of others, or stands over 1.2 Å above one and clearly further from the slab, so an upright one counts. Any other is called flat, and can be tilted, puckered or even three-dimensional. Either may be a saddle. This method missed our own marks against measurements. In r²SCAN+rVV10, dimers' binding on metals had a median error of 47% (0.09 eV; always guessing the measured median gives 34%), too strong in 6 of 14, with the right sign in 10 of 11 changes over 0.1 eV. Lone atoms' binding, nearly all on metals, had a median error of 26% (0.53 eV; always guessing the measured median gives 15%), too strong in 21 of 26, with the right sign in 48 of 62 changes over 0.1 eV. Whether the flat cluster of six is the lower gave the observed wetting in 50 of 59 pairs, and wrongly said 'wets' in 9 and 'does not wet' in 0, while guessing that metals alone are wetted gets 50. No nitride, silica or passivated face was among these. The search can miss a form's lowest cluster, and the slab, its mesh or a sheet's cell can be too small. A search of twice the effort from another seed, on 25 random pairs whose surface mostly stays intact, ended over 0.1 eV lower for 8 of 129 structures and as much higher for 1 (by at most 1.2 eV, or 11% of that one's binding against free atoms). It found 6 forms that the first hadn't, and missed 3. With a denser mesh (and a metal one layer thicker) or a wider sheet, the binding per atom of 12 clusters of four against free atoms moved by at most 0.09 eV (2%). Heaped less flat moved by at most 0.11 eV (10% of its mean size), but for one case whose new search missed the lowest heap, by 2.0 eV."], "members": [{"member": "2 atoms", "r²SCAN+rVV10": 0.16, "PBEsol": 0.42, "rev-vdW-DF2": 0.19, "HSE06+D3(BJ)": 0.04}, {"member": "3 atoms", "r²SCAN+rVV10": -0.44, "PBEsol": -0.77, "rev-vdW-DF2": -0.83}, {"member": "4 atoms", "note": "Its own record lists doubts.", "r²SCAN+rVV10": -0.4, "PBEsol": -0.29, "rev-vdW-DF2": -0.14, "HSE06+D3(BJ)": -0.46}, {"member": "5 atoms", "note": "Its own record lists doubts.", "r²SCAN+rVV10": -1.94, "PBEsol": -2.22, "rev-vdW-DF2": -2.21}, {"member": "6 atoms", "note": "Its own record lists doubts.", "r²SCAN+rVV10": -3.46, "PBEsol": -3.22, "rev-vdW-DF2": -3.24, "HSE06+D3(BJ)": -3.28}], "agreement": {"margin": 0.05, "all methods": {"on_each_member's_sign": {"agree": 4, "disagree": 0, "too_close_to_tell": 1}, "on_each_pair's_order": {"agree": 9, "disagree": 0, "too_close_to_tell": 1}}, "PBEsol against r²SCAN+rVV10": {"on_each_member's_sign": {"agree": 5, "disagree": 0}, "on_each_pair's_order": {"agree": 9, "disagree": 0, "too_close_to_tell": 1}, "mean_difference": 0.0, "mean_absolute_difference_as_percent_of_the_mean_size": 19.1, "mean_absolute_difference_in_changes_between_members_as_percent_of_their_mean_size": 19.4}, "rev-vdW-DF2 against r²SCAN+rVV10": {"on_each_member's_sign": {"agree": 5, "disagree": 0}, "on_each_pair's_order": {"agree": 9, "disagree": 0, "too_close_to_tell": 1}, "mean_difference": -0.03, "mean_absolute_difference_as_percent_of_the_mean_size": 18.3, "mean_absolute_difference_in_changes_between_members_as_percent_of_their_mean_size": 20.4}, "HSE06+D3(BJ) against r²SCAN+rVV10": {"on_each_member's_sign": {"agree": 2, "disagree": 0, "too_close_to_tell": 1}, "on_each_pair's_order": {"agree": 3, "disagree": 0}, "mean_difference": 0.0, "mean_absolute_difference_as_percent_of_the_mean_size": 9.0, "mean_absolute_difference_in_changes_between_members_as_percent_of_their_mean_size": 8.3}}}, {"quantity": "binding of the last atom, against a lone adatom, in eV", "methods_and_checks": ["Slab DFT in our DFT code, on the lowest flat and heaped clusters that a search with learned potentials and DFT found. Each semilocal method relaxed those, and any hybrid's or VASP's values are single points. A positive binding is a gain. One that breaks or much stretches a bond of the slab counts as reacted, and is used only where no other was found, or where most clusters react. A cluster is heaped if an atom sits on top of others, or stands over 1.2 Å above one and clearly further from the slab, so an upright one counts. Any other is called flat, and can be tilted, puckered or even three-dimensional. Either may be a saddle. This method missed our own marks against measurements. In r²SCAN+rVV10, dimers' binding on metals had a median error of 47% (0.09 eV; always guessing the measured median gives 34%), too strong in 6 of 14, with the right sign in 10 of 11 changes over 0.1 eV. Lone atoms' binding, nearly all on metals, had a median error of 26% (0.53 eV; always guessing the measured median gives 15%), too strong in 21 of 26, with the right sign in 48 of 62 changes over 0.1 eV. Whether the flat cluster of six is the lower gave the observed wetting in 50 of 59 pairs, and wrongly said 'wets' in 9 and 'does not wet' in 0, while guessing that metals alone are wetted gets 50. No nitride, silica or passivated face was among these. The search can miss a form's lowest cluster, and the slab, its mesh or a sheet's cell can be too small. A search of twice the effort from another seed, on 25 random pairs whose surface mostly stays intact, ended over 0.1 eV lower for 8 of 129 structures and as much higher for 1 (by at most 1.2 eV, or 11% of that one's binding against free atoms). It found 6 forms that the first hadn't, and missed 3. With a denser mesh (and a metal one layer thicker) or a wider sheet, the binding per atom of 12 clusters of four against free atoms moved by at most 0.09 eV (2%). Heaped less flat moved by at most 0.11 eV (10% of its mean size), but for one case whose new search missed the lowest heap, by 2.0 eV."], "members": [{"member": "2 atoms", "r²SCAN+rVV10": 2.17, "PBEsol": 2.45, "rev-vdW-DF2": 2.55, "HSE06+D3(BJ)": 1.45}, {"member": "3 atoms", "r²SCAN+rVV10": 3.1, "PBEsol": 3.09, "rev-vdW-DF2": 3.16}, {"member": "4 atoms", "note": "Its own record lists doubts.", "r²SCAN+rVV10": 3.08, "PBEsol": 3.82, "rev-vdW-DF2": 3.58}, {"member": "5 atoms", "note": "Its own record lists doubts.", "r²SCAN+rVV10": 3.8, "PBEsol": 4.75, "rev-vdW-DF2": 4.64}, {"member": "6 atoms", "note": "Its own record lists doubts.", "r²SCAN+rVV10": 3.93, "PBEsol": 4.12, "rev-vdW-DF2": 4.07}], "agreement": {"margin": 0.05, "all methods": {"on_each_member's_sign": {"agree": 5, "disagree": 0}, "on_each_pair's_order": {"agree": 8, "disagree": 1, "too_close_to_tell": 1}}, "PBEsol against r²SCAN+rVV10": {"on_each_member's_sign": {"agree": 5, "disagree": 0}, "on_each_pair's_order": {"agree": 8, "disagree": 1, "too_close_to_tell": 1}, "mean_difference": 0.43, "mean_absolute_difference_as_percent_of_the_mean_size": 13.5, "mean_absolute_difference_in_changes_between_members_as_percent_of_their_mean_size": 58.3}, "rev-vdW-DF2 against r²SCAN+rVV10": {"on_each_member's_sign": {"agree": 5, "disagree": 0}, "on_each_pair's_order": {"agree": 8, "disagree": 1, "too_close_to_tell": 1}, "mean_difference": 0.384, "mean_absolute_difference_as_percent_of_the_mean_size": 11.9, "mean_absolute_difference_in_changes_between_members_as_percent_of_their_mean_size": 45.3}}}, {"quantity": "energy per atom over the bulk metal, in eV", "methods_and_checks": ["Slab DFT in our DFT code, on the lowest flat and heaped clusters that a search with learned potentials and DFT found. Each semilocal method relaxed those, and any hybrid's or VASP's values are single points. A positive binding is a gain. One that breaks or much stretches a bond of the slab counts as reacted, and is used only where no other was found, or where most clusters react. A cluster is heaped if an atom sits on top of others, or stands over 1.2 Å above one and clearly further from the slab, so an upright one counts. Any other is called flat, and can be tilted, puckered or even three-dimensional. Either may be a saddle. This method missed our own marks against measurements. In r²SCAN+rVV10, dimers' binding on metals had a median error of 47% (0.09 eV; always guessing the measured median gives 34%), too strong in 6 of 14, with the right sign in 10 of 11 changes over 0.1 eV. Lone atoms' binding, nearly all on metals, had a median error of 26% (0.53 eV; always guessing the measured median gives 15%), too strong in 21 of 26, with the right sign in 48 of 62 changes over 0.1 eV. Whether the flat cluster of six is the lower gave the observed wetting in 50 of 59 pairs, and wrongly said 'wets' in 9 and 'does not wet' in 0, while guessing that metals alone are wetted gets 50. No nitride, silica or passivated face was among these. The search can miss a form's lowest cluster, and the slab, its mesh or a sheet's cell can be too small. A search of twice the effort from another seed, on 25 random pairs whose surface mostly stays intact, ended over 0.1 eV lower for 8 of 129 structures and as much higher for 1 (by at most 1.2 eV, or 11% of that one's binding against free atoms). It found 6 forms that the first hadn't, and missed 3. With a denser mesh (and a metal one layer thicker) or a wider sheet, the binding per atom of 12 clusters of four against free atoms moved by at most 0.09 eV (2%). Heaped less flat moved by at most 0.11 eV (10% of its mean size), but for one case whose new search missed the lowest heap, by 2.0 eV."], "members": [{"member": "2 atoms", "r²SCAN+rVV10": 4.7, "PBEsol": 4.92, "rev-vdW-DF2": 4.7}, {"member": "3 atoms", "r²SCAN+rVV10": 4.02, "PBEsol": 4.3, "rev-vdW-DF2": 4.07}, {"member": "4 atoms", "note": "Its own record lists doubts.", "r²SCAN+rVV10": 3.69, "PBEsol": 3.81, "rev-vdW-DF2": 3.65}, {"member": "5 atoms", "note": "Its own record lists doubts.", "r²SCAN+rVV10": 3.35, "PBEsol": 3.33, "rev-vdW-DF2": 3.19}, {"member": "6 atoms", "note": "Its own record lists doubts.", "r²SCAN+rVV10": 3.1, "PBEsol": 3.11, "rev-vdW-DF2": 2.97}], "agreement": {"margin": 0.04, "all methods": {"on_each_member's_sign": {"agree": 5, "disagree": 0}, "on_each_pair's_order": {"agree": 10, "disagree": 0}}, "PBEsol against r²SCAN+rVV10": {"on_each_member's_sign": {"agree": 5, "disagree": 0}, "on_each_pair's_order": {"agree": 10, "disagree": 0}, "mean_difference": 0.122, "mean_absolute_difference_as_percent_of_the_mean_size": 3.4, "mean_absolute_difference_in_changes_between_members_as_percent_of_their_mean_size": 20.9}, "rev-vdW-DF2 against r²SCAN+rVV10": {"on_each_member's_sign": {"agree": 5, "disagree": 0}, "on_each_pair's_order": {"agree": 10, "disagree": 0}, "mean_difference": -0.056, "mean_absolute_difference_as_percent_of_the_mean_size": 2.0, "mean_absolute_difference_in_changes_between_members_as_percent_of_their_mean_size": 14.2}}}]}